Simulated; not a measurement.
{"series": "Ru clusters on 4H-SiC(0001), with one H on each top Si atom", "what_changes": "the number of atoms", "about": "These values are gathered from the members' own records, and the series may have further members that aren't given here. A pair of members is compared in the methods that have both. The methods disagree on it if two put it in opposite orders, each by more than any stated margin, and it's otherwise too close to tell if one is within that margin. Signs are counted likewise. A percentage is null where the mean size is within the margin. Agreement between methods doesn't show that they're right.", "quantities": [{"quantity": "energy per atom over the bulk metal, in eV", "methods_and_checks": ["Slab DFT in our DFT code, on the lowest flat and heaped clusters that a search with learned potentials and DFT found. Each semilocal method relaxed those, and any hybrid's or VASP's values are single points. A positive binding is a gain. One that breaks or much stretches a bond of the slab counts as reacted, and is used only where no other was found, or where most clusters react. A cluster is heaped if an atom sits on top of others, or stands over 1.2 Å above one and clearly further from the slab, so an upright one counts. Any other is called flat, and can be tilted, puckered or even three-dimensional. Either may be a saddle. This method missed our own marks against measurements. In r²SCAN+rVV10, dimers' binding on metals had a median error of 47% (0.09 eV; always guessing the measured median gives 34%), too strong in 6 of 14, with the right sign in 10 of 11 changes over 0.1 eV. Lone atoms' binding, nearly all on metals, had a median error of 26% (0.53 eV; always guessing the measured median gives 15%), too strong in 21 of 26, with the right sign in 48 of 62 changes over 0.1 eV. Whether the flat cluster of six is the lower gave the observed wetting in 50 of 59 pairs, and wrongly said 'wets' in 9 and 'does not wet' in 0, while guessing that metals alone are wetted gets 50. No nitride, silica or passivated face was among these. The search can miss a form's lowest cluster, and the slab, its mesh or a sheet's cell can be too small. A search of twice the effort from another seed, on 25 random pairs whose surface mostly stays intact, ended over 0.1 eV lower for 8 of 129 structures and as much higher for 1 (by at most 1.2 eV, or 11% of that one's binding against free atoms). It found 6 forms that the first hadn't, and missed 3. With a denser mesh (and a metal one layer thicker) or a wider sheet, the binding per atom of 12 clusters of four against free atoms moved by at most 0.09 eV (2%). Heaped less flat moved by at most 0.11 eV (10% of its mean size), but for one case whose new search missed the lowest heap, by 2.0 eV."], "members": [{"member": "2 atoms", "note": "The surface reacts, and a lower structure may well have been missed.", "r²SCAN+rVV10": 2.48, "PBEsol": 2.17, "rev-vdW-DF2": 2.47}, {"member": "3 atoms", "note": "The surface reacts, and a lower structure may well have been missed.", "r²SCAN+rVV10": 2.38, "PBEsol": 2.21, "rev-vdW-DF2": 2.45}], "agreement": {"margin": 0.04, "all methods": {"on_each_member's_sign": {"agree": 2, "disagree": 0}, "on_each_pair's_order": {"agree": 0, "disagree": 0, "too_close_to_tell": 1}}, "PBEsol against r²SCAN+rVV10": {"on_each_member's_sign": {"agree": 2, "disagree": 0}, "on_each_pair's_order": {"agree": 0, "disagree": 0, "too_close_to_tell": 1}, "mean_difference": -0.24, "mean_absolute_difference_as_percent_of_the_mean_size": 9.9, "mean_absolute_difference_in_changes_between_members_as_percent_of_their_mean_size": 140.0}, "rev-vdW-DF2 against r²SCAN+rVV10": {"on_each_member's_sign": {"agree": 2, "disagree": 0}, "on_each_pair's_order": {"agree": 0, "disagree": 0, "too_close_to_tell": 1}, "mean_difference": 0.03, "mean_absolute_difference_as_percent_of_the_mean_size": 1.6, "mean_absolute_difference_in_changes_between_members_as_percent_of_their_mean_size": 80.0}}}]}